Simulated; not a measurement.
{"property": "local vibrational modes of a defect", "host": "polar orthorhombic HfO₂", "formula": "HfO2", "defect": "C on a site of O paired with Sr on a site of Hf", "symbol": "C_O–Sr_Hf", "charge": "-2", "space_group_of_the_host": "Pca2_1", "series": ["Local modes of C on a site of O paired with another defect, in polar orthorhombic HfO₂", "Local modes of C_O–Sr_Hf in polar orthorhombic HfO₂, by charge", "Local modes of C_O–Sr_Hf(-2) across hosts"], "method": "Every value is calculated by DFT, and not measured, in the plane-wave PAW program VASP 6.6.1, and is in the meta-GGA r²SCAN unless it's under another method's name. The cell has 96 sites, on the lattice of r²SCAN in our DFT code, with one mean-value k-point, a cutoff of 500 eV and the PAW files C_GW_new, Hf_sv_GW, O_GW_new and Sr_sv_GW. Its charge has a uniform background, and its forces no correction for that. Each run began with a rough one in PBEsol, from neutral atoms, whose mismatch in charge can set off a BRMIX warning there. The form and spin that it starts from were the lowest at this charge in HSE06, in a search of many sites, shapes and spins in our DFT code, on an earlier build, in which this charge is stable for some Fermi levels. That leaves out states whose carrier spreads into the host's bands. Such a search misses a lower form in about 4% of cases. r²SCAN relaxed that start, and moved the light atom (C#1) by ±0.02 Å along three axes. The other force constants began as the perfect supercell's in r²SCAN, with guessed springs for new bonds. Those that a local mode needs were then calculated, by further moves along it, until at least 95% of it lay along calculated moves. That analysis is by our own code. To compare methods, the screened hybrid HSE06 and the GGAs PBEsol and RPBE were each set to relax the defect in that cell, and to move it there along the highest of those modes, up to three (only the highest of a degenerate set), allowing for a small change in their shape. All keep that one lattice. Each method's own would change its values. There is no dispersion term, spin–orbit coupling, temperature or zero-point expansion of the lattice.", "lab_check": "For modes of heavier atoms, r²SCAN passed a check against 45 measured lines in semiconductors, with none in an oxide. It found no mode for one. Its harmonic values of the rest were 2.0% off on average and 9% at worst, and its changes between defects in one host were 8% off, with the right sign in 269 of the 270 that were over 3%. HSE06 was about 2% off, and PBEsol and RPBE 3 to 4% too low. Over both H and heavier atoms, 45 isotope shifts were 4.6% off. Most of the measured lines were read in abstracts, reviews and tables, and no mode in a gap of the host's bands was among them.", "known_error": "In 95 defects in oxides, nitrides and other crystals with wide gaps, a cell of about twice this size changed local modes by 0.5% on average and 2.6% at most, but for one that relaxed otherwise. A 2×2×2 k-mesh changed those of about 120 defects by 0.2% on average and 3% at most. Harder PAW files at 950 eV changed 115 defects' modes by 0.5% on average and 7% at most. Moving every atom changed three defects' by at most 0.2%. A mode near a band's edge can count as local in one cell and not in another, and one can be missed if it's weakly localised, above all in a gap, or if it lies mostly on a displaced neighbour. Under 1,000 cm⁻¹ HSE06's values, which come from its forces, are now and then rough. ", "definitions": "A local mode here lies outside the perfect crystal's phonon bands (over 1% above their top, or in a gap and 2.5% clear of them), and has at least 30% of its kinetic energy on the light atoms and their neighbours. The defect's other atoms may have modes of their own, which are given apart, and only where they were calculated and lie over 2% above the bands. The point group is that of the atoms within about 3 Å of the defect, to 0.05 Å. Modes that it makes degenerate are given as one, at their mean, since the cell's shape and its k-points can split them, and can lower the point group too. Wavenumbers are harmonic unless they're called anharmonic, and are for each element's commonest isotope. Whether a mode shows in infrared absorption or Raman scattering isn't calculated. A light atom's force constants and own wavenumbers are with every other atom held, along its three principal axes, and aren't lines of a spectrum. Its quartiles are those of the wavenumbers among which its kinetic energy along that axis is shared once all atoms move. Inside the host's bands these are rough, since they rest mostly on the perfect crystal's force constants, and are no sharp lines. A small v is a vacancy.", "structure_in_r²SCAN": {"shape": "One C lies 0.74 Å from a 4-fold site of O, with 1 O at 1.60 Å, 3 Hf at 2.09 to 2.31 Å and 1 Sr at 2.51 Å. One Sr lies on a 7-fold site of Hf, with 7 O at 2.29 to 2.89 Å and 1 C at 2.51 Å. Those two atoms are 2.51 Å apart.", "point_group": "C1", "atoms_Å": {"C#1": "0.000 0.000 0.000", "O#2": "0.526 1.435 0.466", "Hf#3": "-1.511 0.779 1.215", "Hf#4": "1.124 0.703 -1.626", "Hf#5": "1.363 -1.538 1.045", "Sr#6": "-1.442 -1.595 -1.295"}, "largest_force_left_eV/Å": 0.008}, "electrons_in_r²SCAN": {"net_spin_μB": 0, "least_gap_within_one_spin_at_the_k_point_eV": 2.77, "energies_of_other_net_spins_above_it_unrelaxed_eV": {"2 μB": 2.43}}, "top_of_the_host's_phonon_bands_in_r²SCAN": "786 cm⁻¹, from the force constants of a perfect cell of 144 sites. Those lack the long-range field of the longest longitudinal optical waves, which may lie higher, or in a gap. Without that field a gap among the optical bands can also close, and a mode in it then isn't listed.", "local_modes": [{"r²SCAN_wavenumber_cm⁻¹": 896, "degeneracy": 1, "lies": "14% above the host's phonon bands", "motion": "C#1 moves to and fro between Hf#3 and Hf#4, lengthening one distance as it shortens the other: an asymmetric stretch.", "shares_of_its_kinetic_energy": {"C#1": 0.88}, "moves_for_a_longest_of_1": {"C#1": "-0.69 0.01 0.73"}, "changes_of_bonds_with_those_moves": {"C#1–Hf#3": -0.95, "C#1–Hf#4": 0.95}, "isotopes_in_r²SCAN": [{"change": "¹³C in place of ¹²C at C#1", "wavenumber_cm⁻¹": 865, "shift_cm⁻¹": -30.7}], "by_method_cm⁻¹": {"r²SCAN": 896, "HSE06": 901, "PBEsol": 873, "RPBE": 886}, "methods'_range_as_%_of_their_mean": 3.2}], "light_atoms_in_r²SCAN": [{"atom": "C#1", "neighbours_Å": {"O#2": 1.598, "Hf#3": 2.09, "Hf#4": 2.098, "Hf#5": 2.305, "Sr#6": 2.51}, "principal_axes": [{"axis": "-0.69 0.02 0.72", "force_constant_eV/Å²": 32.7, "own_wavenumber_cm⁻¹": 861, "quartiles_cm⁻¹": [900, 900, 900]}, {"axis": "0.19 -0.96 0.21", "force_constant_eV/Å²": 14.4, "own_wavenumber_cm⁻¹": 571, "quartiles_cm⁻¹": [450, 590, 680]}, {"axis": "0.70 0.28 0.66", "force_constant_eV/Å²": 11.7, "own_wavenumber_cm⁻¹": 515, "quartiles_cm⁻¹": [380, 510, 600]}]}], "bonds_by_method_Å": {"C#1–O#2": {"r²SCAN": 1.598, "HSE06": 1.579, "PBEsol": 1.567, "RPBE": 1.597}}, "host_crystal": {"primitive_cell_Å": ["0.0000 5.0301 0.0000", "0.0000 0.0000 5.0588", "5.2461 0.0000 0.0000"], "supercell_matrices": {"96 sites": [[0, 0, 2], [1, 2, 0], [-2, 0, 1]]}}, "run_times": ["r²SCAN relaxation, force constants and local modes, in VASP, in the small cell (96 atoms): 3,429 s on 16 vCPUs (AMD EPYC).", "HSE06 relaxation and displacements, in VASP, in the small cell (96 atoms): 4,634 s on 32 vCPUs (Intel Xeon).", "PBEsol relaxation and displacements, in VASP, in the small cell (96 atoms): 731 s on 16 vCPUs (Intel Xeon).", "RPBE relaxation and displacements, in VASP, in the small cell (96 atoms): 743 s on 16 vCPUs (AMD EPYC).", "r²SCAN single point at another spin, in VASP, in the small cell (96 atoms): 740 s on 32 vCPUs (AMD EPYC)."]}